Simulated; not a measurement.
{"title": "Electromigration barriers: the Si interstitial in Zr2Si", "crystal": {"formula": "Zr2Si", "structure": "CuAl2 type", "space group": "I4/mcm (140)", "r²SCAN conventional cell's edges in Å, and its angles": [6.629, 6.629, 5.298, 90.0, 90.0, 90.0]}, "method": "Plane-wave PAW DFT in our DFT code, in a periodic cell of 96 sites, at the perfect crystal's lattice at 0 K, with no spin–orbit coupling or zero-point energy. The learned potential PET-MAD proposed the starting structures, and gives none of the values. Structures and vibrations are r²SCAN's, without spin, with 0.25 eV of Gaussian smearing and k-points about 0.24 Å⁻¹ apart. Energies are single points on an interpolated mesh that is three times as fine, extrapolated from 0.15 eV of smearing to none, each with a search for lower electronic and magnetic states at 0.34 Å⁻¹. PBEsol and RPBE take those structures, scaled to their own volumes of the crystal. The smooth cutoff's middle is 360 eV in r²SCAN and 360 eV in the others. Each energy is corrected to zero pressure, by r²SCAN's stress and bulk modulus. The vibrations of form 2 were run separately, in 4 minutes on an H100, and aren't among its listed runs.", "lab_check": "This method missed its lab check. The main method differed from the measured values of 12 energies of vacancies' formation and migration by 12% on average; 5 elements' activation energies of self-diffusion by 3% on average; 5 elements' diffusion coefficients at high temperatures by a factor of 6.9 on average (all too low); 7 tracers' activation energies in compounds by 27% on average (5 too high); and 4 tracers' diffusion coefficients in compounds by a factor of 110 on average (all too low). Those are in Al, Co, Cu, Mo, MoSi2, Ni2Si, Ni3Al, NiAl, TiAl and W, and we found no firm value for Ru, Rh or Ir. Only the compounds' tracers were outside our limits. Compounds were taken as exactly stoichiometric, though a slight excess of one element can move their energies by more than these misses.", "our_tests": "In r²SCAN, in five or six crystals of high symmetry, cells of over twice the size moved 24 single defects' formation energies by 2% on average (0.13 eV at most), and 10 vacancies' barriers by 2% (0.08 eV). One of those cells' 9 searches for an interstitial missed its lowest form, by 0.2 eV. Denser k-points moved such energies by under 1% on average, and prefactors by up to threefold. A second search, on another potential, repeated 20 of 20 defects' barriers, and VASP's single points differed on 13 by under 1% on average (0.04 eV at most). A search can still miss a lower form or route. ", "about": "As this defect travels it carries 1 Si atom with it. A migration barrier is the highest saddle of the lowest route found on which the defect advances without end, over the lowest form that has the same atoms, which needn't lie on that route. How much it carries depends on its number too, so the activation energy adds its formation energy, with atoms taken from or given to the bulk. That is an effective energy at 300 °C, with the chemical potentials that the bulk's single defects set at the exact composition. Rates are from classical harmonic transition-state theory, with the forms in equilibrium with each other, and are poor for barriers under about 0.15 eV. All methods use r²SCAN's vibrations of all the free atoms, in which any mode under 1.0 THz counts as that, but for a saddle's unstable one. Diffusion is that of a walk on the listed hops. A hop with no prefactor of its own takes that of r²SCAN's limiting one, and a form with no vibrations of its own takes the entropy of r²SCAN's lowest. The walk's count of parallel paths can be threefold off. The temperatures stand for a working chip, an accelerated test and the hottest step in making its wiring, at zero pressure. The current's force isn't calculated here. Lengths are in Å, volumes in Å³, charges in e and moments in μB. Bader charges are rough, and are left out where the program found their basins unstable.", "search": {"about": "The potential tried the extra atom's hops, alone and in exchange with a neighbour. The defect could have at most two further misplaced atoms or empty sites, within about 5 Å. It sought no saddle over 7 eV. r²SCAN screened the likely hops by single points, and refined the lowest routes by climbing-image elastic bands.", "on the potential": {"forms": 4, "elastic bands": 491}, "in r²SCAN": {"single points": 13, "relaxations": 4, "elastic bands": 3}}, "effective formation energy of its lowest form, eV": {"r²SCAN": 3.95, "PBEsol": 3.89, "RPBE": 3.73, "spread": "0.22 eV, or 6% of their mean size"}, "supercell": [[0.0, 13.2574, 0.0], [-13.2574, 0.0, 0.0], [-6.6287, 6.6287, 10.5964]], "perfect crystal, in r²SCAN": {"Si": {}, "Zr": {}}, "forms, with energies over each method's lowest": [{"form": 1, "energy, eV": {"r²SCAN": 0.0, "PBEsol": 0.1, "RPBE": 0.0}, "in r²SCAN": {"parts": [{"part": "Si interstitial", "neighbours": {"Zr": "2 at 2.32, 2 at 2.60, 2 at 2.88", "Si": "1 at 2.45"}}], "other atoms far off any site, with that distance": [["Zr", 0.63], ["Zr", 0.63]], "structure": {"elements, in order": "Si33Zr64", "positions": [[-6.5894, 13.2425, 4.0403], [-13.2307, 13.2573, 1.3246], [-13.2481, 13.2491, 3.9766], [-10.0211, 3.4772, 4.0897], [-9.9573, 16.6267, 6.6585], [-6.62, 6.6286, 1.3244], [-6.6233, 6.6513, 3.9776], [-3.3133, 3.2992, 3.9691], [-16.5862, 16.5164, 6.5866], [-13.2699, 6.6287, 1.3244], [-13.2636, 6.647, 3.9665], [-13.2474, 6.6507, 6.6044], [-13.2175, 6.6431, 9.2041], [-9.9375, 9.9578, 3.9607], [-9.9423, 9.9498, 6.6277], [-6.6259, 6.6559, 6.6244], [-6.6194, 6.6368, 9.2688], [-3.3148, 9.9403, 3.9608], [-16.571, 9.9361, 6.6177], [-16.5661, 9.9282, 9.2849], [-9.9448, 3.3428, 1.3652], [-13.2547, 13.2301, 6.6212], [-13.252, 13.2348, 9.2678], [-9.9435, 9.9454, 9.2848], [-3.3139, 3.3129, 1.3259], [-6.619, 13.2354, 6.641], [-6.635, 13.2391, 9.2787], [-16.6498, 16.409, 9.1556], [-9.9448, 9.9147, 1.284], [-9.9418, 16.5866, 9.2761], [-3.3138, 9.9443, 1.323], [-6.6047, 13.2569, 1.3242], [-9.0517, 13.2564, 1.3246], [-5.5853, 4.3486, 0.0105], [-4.3734, 1.0562, 0.0047], [-5.5683, 2.2844, 2.6622], [-4.3736, 12.2008, 2.6441], [-12.2095, 4.3563, 0.0155], [-11.0104, 1.0571, -0.0263], [-12.1983, 2.2825, 2.6909], [-11.0107, 12.2004, 2.6759], [-8.8912, 7.6917, 2.6428], [-7.675, 4.4108, 2.6666], [-8.8931, 5.6457, 5.3308], [-7.6373, 15.6078, 5.4274], [-5.5681, 10.9726, -0.0134], [-4.3584, 7.6769, -0.003], [-5.5852, 8.9085, 2.6383], [-4.3585, 5.5803, 2.6519], [-2.274, 7.6734, 2.6421], [-14.3043, 4.3617, 2.6474], [-15.5307, 5.5778, 5.2768], [-14.3025, 15.503, 5.2823], [-12.1981, 10.975, -0.0418], [-11.0028, 7.6296, 0.0055], [-12.2096, 8.901, 2.6335], [-11.0027, 5.6279, 2.6434], [-12.2086, 10.9817, 5.298], [-10.9891, 7.6992, 5.2904], [-12.2086, 8.9063, 7.941], [-10.9755, 5.6138, 7.9537], [-8.753, 14.6635, 3.1487], [-7.7211, 11.0391, 2.5984], [-8.9028, 12.2196, 5.3379], [-7.675, 8.9171, 5.29], [-5.58, 10.9797, 5.3044], [-4.3529, 7.675, 5.2904], [-5.5798, 8.9042, 7.9477], [-17.6355, 5.5539, 7.8998], [-2.2648, 14.2936, 2.6396], [-14.2999, 10.9889, 2.6411], [-15.5226, 12.1926, 5.2923], [-14.3042, 8.9037, 5.2931], [-15.522, 14.2403, 7.9145], [-14.3038, 10.9688, 7.9554], [-8.8912, 5.5657, 0.006], [-7.7212, 2.2178, 0.0507], [-12.2386, 4.3949, 5.3172], [-11.0069, 14.3321, 5.3456], [-12.1973, 15.5025, 7.943], [-10.9817, 12.2109, 7.955], [-8.9019, 14.3082, 7.9684], [-7.6755, 10.9821, 7.9523], [-2.274, 5.5838, 0.0068], [-1.0423, 2.2683, 0.0079], [-5.5686, 4.3835, 5.3022], [-4.3472, 14.272, 5.2913], [-5.6099, 15.4912, 7.9281], [-17.6179, 12.1868, 7.9549], [-15.5314, 7.6665, 7.9079], [-14.2659, 17.5352, 7.8175], [-8.752, 11.8512, -0.5008], [-7.6751, 8.8465, -0.0177], [-8.8938, 7.6933, 7.9531], [-7.6737, 17.6403, 7.9631], [-2.2647, 12.2209, 0.0093], [-1.0468, 8.8957, 0.0016]]}}}, {"form": 2, "energy, eV": {"r²SCAN": 0.1, "PBEsol": 0.0, "RPBE": 0.06}, "in r²SCAN": {"parts": [{"part": "Si interstitial", "neighbours": {"Zr": "1 at 2.35, 2 at 2.44, 2 at 2.66", "Si": "2 at 2.78, 2 at 2.80"}}], "other atoms far off any site, with that distance": [["Zr", 0.64]], "its vibrations' entropy over form 1's, with thermal expansion, in k": 0.7, "its share of these defects at 300 °C": 0.12}}], "hops, with energies likewise": [{"hop": 1, "from form": 2, "to form": 1, "moves": ["Si goes 1.71 Å"], "saddle, eV": {"r²SCAN": 0.47, "PBEsol": 0.44, "RPBE": 0.4}, "r²SCAN Vineyard prefactor from form 1, THz": 7.2}, {"hop": 2, "from form": 2, "to form": 2, "moves": ["Si goes 3.5 Å", "Zr goes 0.92 Å along about ⟨2-10⟩"], "saddle, eV": {"r²SCAN": 1.38, "PBEsol": 1.4, "RPBE": 1.35}, "r²SCAN Vineyard prefactor from form 1, THz": 13.0}], "directions": {"in the basal plane": {"the hops in one period of r²SCAN's route, each in some orientation and sense": [2, 2], "limiting hop": {"r²SCAN": 2, "PBEsol": 2, "RPBE": 2}, "migration barrier, eV": {"r²SCAN": 1.38, "PBEsol": 1.4, "RPBE": 1.35, "spread": "0.05 eV, or 4% of their mean size"}, "form 1 isn't on this route, whose barrier from its own lowest form is, in eV": {"r²SCAN": 1.28, "PBEsol": 1.4, "RPBE": 1.28}, "activation energy, with its formation, eV": {"r²SCAN": 5.33, "PBEsol": 5.29, "RPBE": 5.07, "spread": "0.25 eV, or 5% of their mean size"}, "r²SCAN migration volume": -1.2, "rates": {"r²SCAN unstable mode, i THz": 2.3, "r²SCAN Vineyard prefactor from form 1, in the fixed cell, THz": 13.0, "prefactor with thermal expansion, as used, THz": 10.0, "prefactor in a method with another limiting hop or lowest form, from r²SCAN's vibrations of those, with thermal expansion, as used, THz": {"PBEsol": 5.1}, "log10 of the passages over one such saddle each way, per second, over the number of defects in the lowest form": {"100 °C": {"r²SCAN": -5.6, "PBEsol": -6.1, "RPBE": -5.2, "spread": 0.9}, "300 °C": {"r²SCAN": 0.9, "PBEsol": 0.4, "RPBE": 1.2, "spread": 0.8}, "400 °C": {"r²SCAN": 2.7, "PBEsol": 2.3, "RPBE": 2.9, "spread": 0.6}}}, "log10 of the defect's own diffusion coefficient at 300 °C, in cm²/s": {"r²SCAN": -14.1, "PBEsol": -14.3, "RPBE": -13.9}, "limiting saddle, in r²SCAN": {"moving atoms": [{"element": "Si", "off the straight line": 0.51, "neighbours": {"Si": "2 at 2.25", "Zr": "1 at 2.34, 1 at 2.64"}}, {"element": "Zr", "off the straight line": 0.82, "neighbours": {"Si": "1 at 2.34, 2 at 2.65", "Zr": "1 at 2.66, 1 at 2.73, 2 at 2.97"}}], "structure": {"elements, in order": "Si33Zr64", "positions": [[-6.6226, 13.2782, 1.3289], [-6.6554, 13.2716, 3.9469], [-13.3564, 13.1755, 1.4133], [-13.2669, 13.2458, 3.9771], [-9.9437, 3.3379, 3.9835], [-9.9629, 16.5723, 6.6122], [-6.5966, 6.657, 1.333], [-6.6064, 6.6491, 3.9945], [-3.2949, 3.3135, 3.9633], [-16.5528, 16.5378, 6.5873], [-13.2832, 6.6676, 1.3545], [-13.2886, 6.6455, 4.0035], [-13.2842, 6.6429, 6.6494], [-13.2513, 6.6495, 9.2675], [-9.9241, 9.9092, 4.0091], [-9.9236, 9.9422, 6.6331], [-6.6382, 6.6171, 6.6193], [-6.7277, 6.5468, 9.1831], [-3.3342, 9.9436, 3.9843], [-16.5724, 9.9666, 6.6129], [-16.4561, 10.2518, 9.0443], [-9.8274, 3.6231, 1.5522], [-13.2351, 13.2778, 6.602], [-13.2253, 13.2857, 9.2634], [-9.9092, 9.9428, 9.2913], [-3.2805, 3.3141, 1.3051], [-6.6599, 13.2742, 6.5929], [-6.6545, 13.2963, 9.2419], [-16.589, 16.5382, 9.256], [-9.9603, 9.9095, 1.3404], [-9.964, 16.5699, 9.2561], [-3.3353, 9.9412, 1.3403], [2.4766, 2.2993, 0.0001], [-5.5638, 4.3759, 0.0], [-4.3547, 1.0502, 0.0], [-5.5659, 2.2744, 2.6345], [-4.3728, 12.2139, 2.6515], [-12.1795, 4.5359, 0.0], [-11.1193, -0.0162, -0.0001], [-12.1468, 2.2214, 2.5715], [-11.0105, 12.1296, 2.7494], [-8.8723, 7.6804, 2.6701], [-7.5862, 4.4054, 2.6821], [-8.8976, 5.5968, 5.3046], [-7.6884, 15.5297, 5.2704], [-5.5858, 10.9972, 0.0], [-4.3475, 7.6817, 0.0], [-5.5842, 8.9061, 2.6669], [-4.3463, 5.5839, 2.6511], [-2.2884, 7.6798, 2.6712], [-14.2723, 4.3545, 2.6397], [-15.5284, 5.582, 5.3055], [-14.2856, 15.5255, 5.2759], [-12.3053, 10.7838, 0.0], [-11.0039, 7.6786, 0.0], [-12.2178, 8.8869, 2.6872], [-11.0163, 5.6874, 2.7021], [-12.2038, 10.9768, 5.312], [-10.9931, 7.6743, 5.3252], [-12.1946, 8.9031, 7.962], [-11.0015, 5.5852, 7.9449], [-8.9485, 14.3051, 2.5857], [-7.6759, 10.9788, 2.6594], [-8.8997, 12.2107, 5.2909], [-7.6569, 8.8968, 5.3205], [-5.5934, 10.999, 5.3046], [-4.3575, 7.6828, 5.3274], [-5.5181, 8.8501, 8.025], [-17.6392, 5.5009, 7.847], [-2.2742, 14.3009, 2.6418], [-14.3389, 10.945, 2.6965], [-15.5263, 12.2254, 5.2918], [-14.3171, 8.901, 5.326], [-15.501, 14.3091, 7.9264], [-14.2149, 11.0341, 7.9143], [-8.8492, 5.6847, 0.0], [-7.7245, 2.3014, 0.0], [-12.2221, 4.3703, 5.2919], [-10.9862, 14.3115, 5.269], [-12.2129, 15.5348, 7.9295], [-10.975, 12.2126, 7.9453], [-8.9171, 14.3085, 7.9252], [-7.6436, 10.9832, 7.9567], [-2.2573, 5.5931, 0.0], [-0.9711, 2.2371, 0.0], [-5.5751, 4.3481, 5.2844], [-4.3644, 14.303, 5.2712], [-5.589, 15.5156, 7.9093], [-17.645, 12.316, 7.8943], [-15.5772, 7.6763, 8.0107], [-14.3046, 17.6075, 7.937], [-8.7363, 12.0494, 0.0], [-7.6777, 8.894, 0.0], [-8.9029, 7.6722, 7.9546], [-7.7102, 17.5737, 7.9], [-2.3036, 12.1797, 0.0], [-1.1025, 8.8746, 0.0]]}}}, "along c": {"the hops in one period of r²SCAN's route, each in some orientation and sense": [1, 1, 1, 1], "limiting hop": {"r²SCAN": 1, "PBEsol": 1, "RPBE": 1}, "migration barrier, eV": {"r²SCAN": 0.47, "PBEsol": 0.44, "RPBE": 0.4, "spread": "0.07 eV, or 15% of their mean size"}, "activation energy, with its formation, eV": {"r²SCAN": 4.42, "PBEsol": 4.33, "RPBE": 4.13, "spread": "0.29 eV, or 7% of their mean size"}, "r²SCAN migration volume": -1.3, "rates": {"r²SCAN unstable mode, i THz": 3.1, "r²SCAN Vineyard prefactor from form 1, in the fixed cell, THz": 7.2, "prefactor with thermal expansion, as used, THz": 5.3, "prefactor in a method with another limiting hop or lowest form, from r²SCAN's vibrations of those, with thermal expansion, as used, THz": {"PBEsol": 2.7}, "log10 of the passages over one such saddle each way, per second, over the number of defects in the lowest form": {"100 °C": {"r²SCAN": 6.4, "PBEsol": 6.5, "RPBE": 7.3, "spread": 0.9}, "300 °C": {"r²SCAN": 8.6, "PBEsol": 8.5, "RPBE": 9.2, "spread": 0.7}, "400 °C": {"r²SCAN": 9.2, "PBEsol": 9.1, "RPBE": 9.7, "spread": 0.6}}}, "log10 of the defect's own diffusion coefficient at 300 °C, in cm²/s": {"r²SCAN": -6.9, "PBEsol": -6.7, "RPBE": -6.4}, "limiting saddle, in r²SCAN": {"moving atoms": [{"element": "Si", "off the straight line": 0.1, "neighbours": {"Zr": "1 at 2.34, 1 at 2.39, 1 at 2.43, 1 at 2.52", "Si": "1 at 2.56"}}], "structure": {"elements, in order": "Si33Zr64", "positions": [[-6.6251, 13.2679, 1.2895], [-6.5923, 13.2479, 4.0189], [-13.2643, 13.2455, 1.3418], [-13.2275, 13.2456, 3.9521], [-9.9774, 3.4104, 4.0447], [-9.9501, 16.6035, 6.6355], [-6.616, 6.6307, 1.3432], [-6.6168, 6.6401, 3.9829], [-3.3103, 3.3115, 3.9681], [-16.5829, 16.5334, 6.5958], [-13.2663, 6.6329, 1.3284], [-13.2685, 6.6394, 3.9815], [-13.2623, 6.6454, 6.6216], [-13.2295, 6.6215, 9.2527], [-9.9504, 9.9592, 3.9584], [-9.945, 9.953, 6.6229], [-6.63, 6.6346, 6.6245], [-6.6756, 6.6086, 9.23], [-3.3087, 9.9393, 3.9718], [-16.5597, 9.9402, 6.6199], [-16.5706, 9.9824, 9.2675], [-9.9437, 3.3665, 1.3525], [-13.2409, 13.2471, 6.6067], [-13.2464, 13.2518, 9.2536], [-9.9377, 9.9514, 9.2655], [-3.3075, 3.3191, 1.3347], [-6.6213, 13.2459, 6.6242], [-6.6323, 13.2504, 9.2711], [-16.6367, 16.4254, 9.1403], [-9.9678, 9.8777, 1.3769], [-9.9408, 16.5769, 9.2755], [-3.3076, 9.9421, 1.3254], [4.1927, 0.5326, 0.7293], [-5.5368, 4.4066, 0.0026], [-4.3761, 1.0654, -0.0019], [-5.5688, 2.2837, 2.6632], [-4.3511, 12.2077, 2.6525], [-12.212, 4.3781, 0.0103], [-11.2551, 1.1994, -0.0758], [-12.2086, 2.2911, 2.6762], [-10.9063, 12.2794, 2.5877], [-8.8918, 7.6648, 2.666], [-7.6671, 4.3922, 2.6683], [-8.8958, 5.6189, 5.3159], [-7.6545, 15.5657, 5.3587], [-5.557, 10.9811, 0.003], [-4.3566, 7.6793, -0.0005], [-5.5725, 8.8983, 2.648], [-4.3507, 5.5888, 2.6605], [-2.2698, 7.677, 2.6513], [-14.3046, 4.369, 2.6477], [-15.5305, 5.5823, 5.3035], [-14.2967, 15.5122, 5.2807], [-12.1828, 10.9863, -0.026], [-11.0014, 7.6419, 0.0025], [-12.2219, 8.8946, 2.6489], [-11.0011, 5.6247, 2.6642], [-12.2043, 10.9888, 5.2913], [-10.9962, 7.6911, 5.3003], [-12.2083, 8.9075, 7.9379], [-10.9778, 5.5993, 7.9481], [-8.7895, 14.5073, 2.989], [-7.6798, 10.9967, 2.6571], [-8.8954, 12.2088, 5.3146], [-7.6776, 8.9067, 5.2914], [-5.5771, 10.9826, 5.2954], [-4.3502, 7.6733, 5.308], [-5.591, 8.9064, 7.9212], [-17.6204, 5.554, 7.9372], [-2.2678, 14.2997, 2.6474], [-14.2963, 10.9879, 2.6418], [-15.5129, 12.2018, 5.2829], [-14.3, 8.9045, 5.3008], [-15.5163, 14.2488, 7.9078], [-14.2938, 10.9982, 7.9317], [-8.8821, 5.5861, 0.0046], [-7.5803, 2.4298, -0.0064], [-12.2257, 4.3821, 5.3107], [-10.9903, 14.3206, 5.3195], [-12.1994, 15.5141, 7.9402], [-10.9771, 12.2202, 7.9394], [-8.8978, 14.3083, 7.9549], [-7.6776, 10.9927, 7.9447], [-2.2678, 5.5868, 0.0016], [-1.0619, 2.2652, -0.0035], [-5.5715, 4.3729, 5.298], [-4.3489, 14.2884, 5.2859], [-5.6124, 15.5001, 7.9242], [-17.6174, 12.2086, 7.9397], [-15.5295, 7.6686, 7.9965], [-14.2902, 17.5748, 7.8561], [-8.709, 11.6715, -0.1934], [-7.6902, 8.8232, -0.011], [-8.9112, 7.6861, 7.938], [-7.6805, 17.6196, 7.9505], [-2.2785, 12.2123, 0.0036], [-1.044, 8.8975, -0.0008]]}}}}, "for reference, copper's vacancy, calculated alike": {"migration barrier, eV": {"r²SCAN": 0.81, "PBEsol": 0.82, "RPBE": 0.69}, "activation energy, with its formation, eV": {"r²SCAN": 1.96, "PBEsol": 2.07, "RPBE": 1.68}}, "run_times": ["r²SCAN relaxation of the crystal, and its stresses in each functional, in our DFT code (6 atoms): 81 s on 16 vCPUs (AMD EPYC).", "r²SCAN relaxation in our DFT code, 3 runs (96 to 97 atoms): 6 to 8 s each on one H200.", "r²SCAN single point, with a search for lower electronic states, in our DFT code, 3 runs (96 to 97 atoms): 17 to 20 s each on one H200.", "PBEsol single point, with a search for lower electronic states, in our DFT code, 3 runs (96 to 97 atoms): 12 to 13 s each on one H200.", "RPBE single point, with a search for lower electronic states, in our DFT code, 3 runs (96 to 97 atoms): 13 to 17 s each on one H200.", "r²SCAN vibrations in our DFT code, 2 runs (96 atoms): 10 s each on one H200.", "search for forms and paths on a learned potential (97 atoms): 6,044 s on 16 vCPUs (AMD EPYC).", "r²SCAN single points on proposed structures in our DFT code, 3 runs (97 atoms): 8 to 18 s each on one H100.", "r²SCAN relaxation in our DFT code, 2 runs (97 atoms): 11 to 12 s each on one H100.", "r²SCAN climbing-image elastic band in our DFT code, 3 runs (97 atoms): 24 to 31 s each on one H100.", "r²SCAN vibrations, for some of the atoms, in our DFT code, 15 runs (97 atoms): 79 to 96 s each on one H100.", "r²SCAN single point, with a search for lower electronic states, in our DFT code, 2 runs (97 atoms): 21 s each on one H100.", "PBEsol single point, with a search for lower electronic states, in our DFT code, 2 runs (97 atoms): 14 to 16 s each on one H100.", "RPBE single point, with a search for lower electronic states, in our DFT code, 2 runs (97 atoms): 16 to 18 s each on one H100."]}